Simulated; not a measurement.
{"reaction": "GaF3 + Si2Cl6 → Ga(SiCl3)F2 + SiCl3F", "what": "Silylation in the gas: F on Ga changes places with SiCl3 on the Si of Si2Cl6.", "about": "One reaction of two uncharged molecules in the gas. The first is a precursor for atomic layer or chemical vapour deposition, a fragment of one or the product of its earlier exchanges, and the other a co-reactant, etchant, by-product or radical that it may meet. Such reactions run where doses overlap, and are only analogues of those on a surface. The reaction was listed by rule, so the same pair may react faster in another way, and its molecules may never have been made. Each is taken as a monomer, though some, such as BH3 and many of Al's, dimerise. Formulas show which atoms are joined, and no multiple bonds.", "method": {"program": "PySCF 2.15.1, in Gaussian basis sets with density fitting. Elements beyond Kr have scalar-relativistic core potentials, and lighter ones no relativity.", "search": "The learned potential OrbMol-v2 searched each molecule's shapes, conformers and spins. It sought the path from random guesses with the bonds half made, and by drawing the free molecules together, and followed each saddle down on both sides. Isomers of one complex are taken to interconvert freely.", "structures": "The lowest few forms of each molecule and the lowest path's saddles were relaxed in ωB97X-D3(BJ), in def2-TZVP with def2-SVP on C and H. So were that path's intermediates, and the reactants' complex and the deepest one where the potential binds them by over 34 kJ/mol, in one whole spin. That functional also gave the harmonic vibrations (by finite differences), the dipoles, the Mayer bond orders and the Hirshfeld charges, whose free atoms are spherical, spin-restricted Hartree–Fock ones.", "energies": "Single points on those structures in def2-TZVPD, with no counterpoise correction. ωB97M-V is the main method, and each molecule has the spin that is lowest in it. Open shells are unrestricted, and so is a singlet saddle, pair's complex or molecule with a partly filled d shell, where ωB97X-D3(BJ) finds that lower. Those states were tested for stability only in that functional, from which the others start. The d⁰ molecules of Cr, Ru and Os were tested too, unless a doubt says otherwise, but are taken as open shells only where all four functionals prefer that by 8 kJ/mol or more, since exact exchange favours it. Other singlet molecules are restricted and untested. r²SCAN has no exact exchange, and usually puts barriers too low. Spin–orbit coupling is left out, but for the levels of free O, OH and halogen atoms, which are from separate first-order PBE0 runs in our DFT code.", "CCSD(T)": "On restricted Hartree–Fock orbitals with a frozen core, in def2-TZVPP, plus MP2's change on going to def2-QZVPP. It isn't extrapolated to a complete basis. Transition metals' outer s and p shells, and the d shells of Ga to Br and In to I, are correlated in these valence bases with no counterpoise correction, which overbinds their saddles and complexes (by up to 26 kJ/mol, or 39%, in a few tests in MP2).", "thermal_terms": "Ideal gases at 1 bar, of rigid rotors with unscaled harmonic vibrations, each in one conformer. The entropy of modes under about 100 cm⁻¹ is damped by Grimme's formula. All the methods share these terms."}, "known_errors": ["Against measurements on small molecules, ωB97M-V missed three of our five marks. Its reaction enthalpies are off by 7 kJ/mol on average (8%) in 27 cases with no transition metal, which passed, and by 20 (24%) in 14 with one, which missed. Its 16 rates of abstraction are off threefold on average, which passed. Its 12 other rates are off twentyfold, and their changes between like cases by 106%, which missed. The worst are its only two of transition metals: Ti(NMe2)4 with NH3 is ten million times too slow, for no known reason, and Fe(CO)4 with H2, which changes spin, 20,000 times too fast. Its 20 activation energies are off by 7 kJ/mol (42%), which missed. In that order CCSD(T), which lacks that Ti case, is off by 6%, 16%, elevenfold, eightfold and 21%. Four more cases have no calculated rate. Nearly all the rates are of silanes and germanes, and none is of Mo, W, Ru, Rh or Ir, nor of an exchange between centres, a silylation, an addition to an oxo or a transfer of O.", "In 47 random cases with a rate, most of them small, a separate search from other random starts gave one over ten times higher in 1 (2%), by 300,000 times, and over ten times lower in 2.", "DFT refines only the potential's lowest saddle for a stage, unless that fails. "], "molecules": {"GaF3": {"spin": "singlet", "reacting_bonds": ["Ga–F 1.73 Å, order 1.06"], "charges_e": ["Ga +0.83"], "dipole_D": 0.02, "symmetry_number": 6}, "Si2Cl6": {"spin": "singlet", "reacting_bonds": ["Si–Si 2.31 Å, order 0.90"], "charges_e": ["Si +0.24"], "dipole_D": 0.0, "symmetry_number": 6}, "Ga(SiCl3)F2": {"spin": "singlet", "reacting_bonds": ["Ga–Si 2.37 Å, order 0.89"], "charges_e": ["Ga +0.57"], "dipole_D": 2.3, "symmetry_number": 2}, "SiCl3F": {"spin": "singlet", "reacting_bonds": ["Si–F 1.58 Å, order 1.18"], "charges_e": ["Si +0.42"], "dipole_D": 0.54, "symmetry_number": 3}}, "reaction_enthalpy_at_298_K_kJ_mol": {"ωB97M-V": -100.7, "PW6B95-D3(BJ)": -95.7, "PBE0-D3(BJ)": -88.9, "r²SCAN-D4": -97.4, "CCSD(T)": -96.6, "range": "11.8 kJ/mol, 12% of their mean size", "signs": "agree"}, "of_which_zero_point_kJ_mol": 1.7, "reaction_entropy_at_298_K_J_mol_K": 18.9, "ωB97M-V_reaction_free_energy_at_1_bar_kJ_mol": {"100 °C": -107.9, "200 °C": -109.9, "300 °C": -112.1, "400 °C": -114.2}, "paths": [{"whole_spin": "singlet", "tries": 240, "path": "None was found, which doesn't show that the reaction is slow.", "lowest_complexes_found": [{"what": "the products' complex", "enthalpy_over_the_free_reactants_at_298_K_kJ_mol": {"ωB97M-V": -136.5, "PW6B95-D3(BJ)": -130.8, "PBE0-D3(BJ)": -120.1, "r²SCAN-D4": -133.1, "range": "16.4 kJ/mol, 13% of their mean size", "signs": "agree"}, "entropy_at_298_K_J_mol_K": -146.6, "parting": ["Ga–F 2.25 Å, order 0.15", "Si–Si 4.42 Å, order 0.00"], "forming": ["Ga–Si 2.37 Å, order 0.89", "Si–F 1.62 Å, order 0.99"], "charge_on_the_first_reactants_atoms_e": -0.25}, {"what": "the reactants' complex", "enthalpy_over_the_free_reactants_at_298_K_kJ_mol": {"ωB97M-V": -50.6, "PW6B95-D3(BJ)": -51.3, "PBE0-D3(BJ)": -45.3, "r²SCAN-D4": -53.0, "range": "7.7 kJ/mol, 15% of their mean size", "signs": "agree"}, "entropy_at_298_K_J_mol_K": -152.6, "parting": ["Ga–F 1.77 Å, order 0.86", "Si–Si 2.33 Å, order 0.89"], "forming": ["Ga–Si 3.48 Å, order 0.00", "Si–F 2.88 Å, order 0.04"], "other_bonds_between_the_two": ["Ga–Cl 2.43 Å, order 0.39"], "charge_on_the_first_reactants_atoms_e": -0.24}]}], "run_times": ["search over shapes, conformers and spins, with the learned potential OrbMol-v2, 4 runs (4 to 8 atoms): 18 to 23 s each on 4 vCPUs (AMD EPYC, Intel Xeon).", "ωB97X-D3(BJ) relaxations and vibrations, and single points in four functionals, in PySCF (4 atoms): 86 s on 4 vCPUs (Intel Xeon).", "ωB97X-D3(BJ) relaxations and vibrations, and single points in four functionals, in PySCF, 3 runs (5 to 8 atoms): 98 to 576 s each on 8 vCPUs (AMD EPYC).", "search for a reaction's path, with the learned potential OrbMol-v2, 2 runs (12 atoms): 360 to 502 s each on 16 vCPUs (AMD EPYC).", "ωB97X-D3(BJ) relaxation of a complex, its vibrations, and single points in four functionals, in PySCF, 2 runs (12 atoms): 1,439 to 2,799 s each on 32 vCPUs (AMD EPYC).", "CCSD(T) in a triple-zeta basis, and MP2 in that and a quadruple-zeta one, in PySCF (4 atoms): 91 s on 4 vCPUs (Intel Xeon).", "CCSD(T) in a triple-zeta basis, and MP2 in that and a quadruple-zeta one, in PySCF, 2 runs (7 to 8 atoms): 511 to 1,452 s each on 16 vCPUs (AMD EPYC).", "CCSD(T) in a triple-zeta basis, and MP2 in that and a quadruple-zeta one, in PySCF (5 atoms): 212 s on 8 vCPUs (AMD EPYC)."]}